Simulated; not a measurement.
{"formula": "Sr3Ni2Ge3", "space_group": "Cmcm", "property": "plasma frequency and Fermi velocity", "method": {"name": "r²SCAN", "program": "The DFT code and BoltzTraP2 26.3.1", "known_error": "In our tests on 28 metals, its plasma frequencies missed the measured ones by 13% in the median and were mostly too high, most of all in the magnets Fe and FeSn, at 1.7 and 2.6 times the measured."}, "notes": ["BoltzTraP2 interpolated the bands from 283 irreducible k-points. The sums over the Fermi surface are at 300 K, without spin–orbit coupling. The plasma frequency is Drude's, unscreened. All electrons are taken to have one mean free path λ, which isn't calculated. Correlations that make electrons heavier are left out."], "structure": {"cell": {"a": 4.234, "b": 11.692, "c": 14.909}, "sites": [["Sr", "4c", 0, 0.1396, 0.25], ["Sr", "8f", 0, 0.4312, 0.1058], ["Ni", "8f", 0, 0.2724, 0.6017], ["Ge", "4c", 0, 0.8315, 0.25], ["Ge", "8f", 0, 0.1689, 0.0412]], "relaxed_in": "r²SCAN", "starting_structure": "a guess, made by putting other elements into a known structure and scaling its cell"}, "values": {"plasma_frequency_eV": 3.18, "rms_fermi_velocity_1e5_m_per_s": 3.54, "resistivity_times_mean_free_path_1e-16_ohm_m2": 19.4, "lowest_plasma_frequency_eV": 1.75, "highest_plasma_frequency_eV": 4.27, "resistivity_times_mean_free_path_along_best_axis_1e-16_ohm_m2": 10.9, "resistivity_times_mean_free_path_along_worst_axis_1e-16_ohm_m2": 51.1}, "ground_state": {"method": "r²SCAN", "program": "dft", "energy_above_hull_meV_per_atom": 113, "magnetic_order": "none"}, "notes_on_the_results": {"notes": ["The plasma frequency is 4.27 eV along a, 2.99 along c and 1.75 along b, with a root mean square of 3.18. On their own k-mesh, these sums have 0.71 states per eV and atom at the Fermi level.", "The resistivity times λ is 10.9 × 10⁻¹⁶ Ω m² along a, 22.8 along c and 51.1 along b, with a harmonic mean of 19.4."]}, "run_times": {"this_property": ["r²SCAN single point with band energies, 5 runs (16 atoms, 180 k-points): from 11 s (bands at 50 k-points) to 37 s (bands at 320 k-points) on 16 vCPUs, summing to 2.4 min.", "BoltzTraP2, band interpolation and Boltzmann transport, 3 runs (16 atoms, 11 bands): from 3 s (114 irreducible k-points) to 4 s (50 irreducible k-points) on 4 vCPUs (AMD EPYC), summing to 10 s.", "Together these used 38 vCPU-minutes."]}}